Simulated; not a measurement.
{"formula": "Y4GeSi3", "space_group": "Pmm2", "property": "Bader charges", "method": {"name": "r²SCAN, with Bader's analysis of the density", "program": "our DFT code", "known_error": "In our tests on over 100 crystals, our DFT code's and VASP's mean charges of an element differed by 0.01 e in the median, and by about 0.3 e at most, in perchlorates, where our DFT code's match a calculation with all the electrons."}, "notes": ["Sites are numbered by element in the order of the structure's list, and are given only where an element's atoms differ by 0.05 e or more.", "A Bader charge is not an oxidation state: in a salt it's usually smaller, and in an alloy it also counts how the atoms share the space.", "Our own script averages the atoms' charges, and gives any maximum of the density on a bond between two like atoms of a non-metal or metalloid to those atoms.", "Electrons between the atoms, as in an electride, count as an atom's unless the density has a maximum there."], "values": {"mean_charges_e": {"Y": 1.52, "Ge": -1.56, "Si": -1.5}, "charges_of_unlike_sites_e": {"Si1": -1.52, "Si2": -1.47, "Si3": -1.52}, "mean_basin_volumes_Å3": {"Y": 16.8, "Ge": 27.6, "Si": 27.0}}, "structure": {"cell": {"a": 3.865, "b": 4.291, "c": 10.597}, "sites": [["Y", "1a", 0, 0, 0], ["Y", "1b", 0, 0.5, 0.497], ["Y", "1c", 0.5, 0, 0.2782], ["Y", "1d", 0.5, 0.5, 0.7791], ["Ge", "1a", 0, 0, 0.718], ["Si", "1b", 0, 0.5, 0.2137], ["Si", "1c", 0.5, 0, 0.558], ["Si", "1d", 0.5, 0.5, 0.0622]], "relaxed_in": "r²SCAN", "starting_structure": "a guess, made by putting other elements into another crystal's structure, and relaxing or resizing it with learned potentials"}, "ground_state": {"method": "r²SCAN", "program": "our DFT code", "energy_above_hull_meV_per_atom": 5, "magnetic_order": "none"}, "run_times": {"this_property": ["Our DFT code, r²SCAN single point with Bader charges (8 atoms, 528 k-points): 35 s on 4 vCPUs (AMD EPYC)."]}}